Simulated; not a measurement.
{"formula": "Sc2HfPt3", "space_group": "Immm", "property": "Bader charges", "method": {"name": "r²SCAN, with Bader's analysis of the density", "program": "our DFT code", "known_error": "In our tests on over 100 crystals, our DFT code's and VASP's mean charges of an element differed by 0.01 e in the median, and by about 0.3 e at most, in perchlorates, where our DFT code's match a calculation with all the electrons."}, "notes": ["Sites are numbered by element in the order of the structure's list, and are given only where an element's atoms differ by 0.05 e or more.", "A Bader charge is not an oxidation state: in a salt it's usually smaller, and in an alloy it also counts how the atoms share the space.", "Our own script averages the atoms' charges, and gives any maximum of the density on a bond between two like atoms of a non-metal or metalloid to those atoms.", "Electrons between the atoms, as in an electride, count as an atom's unless the density has a maximum there.", "The values leave out spin–orbit coupling."], "values": {"mean_charges_e": {"Sc": 1.68, "Hf": 1.85, "Pt": -1.74}, "charges_of_unlike_sites_e": {"Pt1": -1.47, "Pt2": -1.87}, "mean_basin_volumes_Å3": {"Sc": 10.8, "Hf": 12.1, "Pt": 25.9}}, "structure": {"cell": {"a": 3.41, "b": 4.336, "c": 15.084}, "sites": [["Sc", "4i", 0, 0, 0.3226], ["Hf", "2b", 0, 0.5, 0.5], ["Pt", "2d", 0.5, 0, 0.5], ["Pt", "4i", 0, 0, 0.1407]], "relaxed_in": "r²SCAN", "starting_structure": "a guess, made by putting other elements into another crystal's structure, and relaxing or resizing it with learned potentials"}, "ground_state": {"method": "r²SCAN", "program": "our DFT code", "energy_above_hull_meV_per_atom": 9, "magnetic_order": "none"}, "notes_on_the_results": {"notes": ["The remaining notes are on the crystal's structure and ground state.", "Spin–orbit coupling takes the ground state's density of states at the Fermi level from 0.51 to 0.40 per eV per atom."]}, "run_times": {"this_property": ["Our DFT code, r²SCAN single point with Bader charges (6 atoms, 972 k-points): 31 s on 4 vCPUs (AMD EPYC)."]}}